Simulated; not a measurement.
{"formula": "CsAgThSe3", "space_group": "Cmcm", "property": "effective masses", "method": {"name": "r²SCAN+rVV10 without spin–orbit coupling or phonons, as the bare bands' conductivity masses, averaged over each edge's carriers at 300 K", "program": "The DFT code and BoltzTraP2 26.3.1", "known_error": "We have no test on the bands of thorium, whose masses depend strongly on the functional."}, "notes": ["A carrier's mass is the harmonic mean over directions.", "The distance to the next band is the least at one k-point, among the states within 0.1 eV of the edge.", "In reality an actinide's 5f bands are much changed by spin–orbit coupling and by correlation, which are left out, so the figures for any edge that is made of them are only a rough guide.", "Coordinates of k are in the reciprocal axes of the conventional cell.", "The remaining notes are on the crystal's structure and ground state.", "r²SCAN+rVV10 puts Cu's and Ag's filled d levels too high, so such a compound's gap is typically 0.6 to 1.1 eV too narrow, and can close."], "values": {"electron_mass_mₑ": 1.2, "electron_masses_by_direction_mₑ": {"along a": 0.61, "along b": 1.8, "along c": 2.8}, "electron_density_of_states_mass_mₑ": 1.3, "effective_density_of_conduction_states_at_300_K_per_cm3": 3.9e+19, "conduction_bottom_at": "zone-boundary point k = (0, 1, 0)", "distance_to_the_next_conduction_band_eV": 0.01, "hole_mass_mₑ": 0.97, "hole_masses_by_direction_mₑ": {"along a": 0.42, "along c": 1.5, "along b": 15}, "hole_density_of_states_mass_mₑ": 1.6, "effective_density_of_valence_states_at_300_K_per_cm3": 5.3e+19, "valence_top_at": "Γ", "distance_to_the_next_valence_band_eV": 0.01}, "structure": {"cell": {"a": 4.327, "b": 15.587, "c": 11.078}, "sites": [["Cs", "4c", 0, 0.2554, 0.25], ["Ag", "4c", 0, 0.54, 0.25], ["Th", "4a", 0, 0, 0], ["Se", "4c", 0, 0.9387, 0.25], ["Se", "8f", 0, 0.3767, 0.5443]], "relaxed_in": "r²SCAN+rVV10", "starting_structure": "a guess, made by putting other elements into another crystal's structure, and relaxing or resizing it with learned potentials"}, "ground_state": {"method": "r²SCAN+rVV10", "program": "dft", "energy_above_hull_meV_per_atom": 0, "magnetic_order": "none"}, "run_times": {"this_property": ["r²SCAN+rVV10 single point with band energies, 6 runs (12 atoms, 24 k-points): from 11 s (bands at 34 k-points) to 44 s (bands at 320 k-points) on 16 vCPUs, summing to 3.0 min.", "BoltzTraP2, band interpolation and Boltzmann transport (12 atoms, 7 bands, 645 irreducible k-points): 11 s on 4 vCPUs (Intel Xeon).", "Together these used 48 vCPU-minutes."]}}